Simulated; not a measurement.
{"material": "P6₃/mmc Cr₂AlC(0001) on Pm-3m CsAu(110)", "family": "metals on semiconductors and insulators", "design": {"substrate": "CsAu", "film": "Cr2AlC", "fit": 1}, "method": "One abrupt interface between two stoichiometric slabs in vacuum, at 0 K, with the film strained to the substrate. Indices are on the axes of each space group's standard setting. Each crystal was relaxed beforehand in r²SCAN+rVV10 in VASP. The learned potential PET-MAD ranked its faces and endings, and with D3 chose the arrangement, and but for magnetic metals and some other magnets set the film's thinning and inner displacements and each slab's far face, which DFT holds as they are. r²SCAN+rVV10 in our DFT code (PAW, 480 eV, dipole correction) relaxed up to 6 Å on each side of the interface, and the same atoms of each slab alone, for up to three pairs of endings. The values are those of the pair with the highest work of separation less the cost of its two cuts, which is the potential's less what the bare slabs gain in DFT. Band edges are those of the unstrained bulk crystals in HSE06, plus any spin–orbit shift from r²SCAN in VASP, lined up by the atoms' potentials in each slab's middle, and followed to the interface along any field there.", "check_against_measurements": {"summary": "The barriers were compared with published measurements on 249 pairs, whatever face was measured and with a pair's two barriers related by its measured gap, and were 0.45 eV off for electrons and 0.53 for holes (root mean square), with the largest misses on wide gaps. Their differences between two substrates under one metal beat predicting none, though for electrons only narrowly without the gaps of over 5 eV, but those between two metals on one substrate didn't: they were 0.44 eV off against 0.38, though 70% of those measured at 0.2 eV or more had the right sign. The works were compared with those of 62 pairs, mostly from liquid drops on ceramics or glass and then raised by 28% (the median by which the solid metals' calculated surface energies exceed their liquids' measured surface tensions), and were 0.76 J/m² too high on average, most of all on nitrides, SiC and diamond, and their differences were worse than predicting none (1.04 against 0.54 J/m²). The dipole is unchecked. Where two metals' barriers were calculated to differ by 0.65 eV or more, the measured difference was typically a third of that, so a ranking of metals is the calculation's, and may not hold in real contacts. The 25 electron barriers that were calculated at 0.6 eV or less, with 1.5 eV or more for holes, were 0.5 eV too low on average. About a fifth of the library was added after this comparison: most of its magnets, ordered alloys and semimetals, every crystal of over 24 atoms, and those with Pr, Nd or a noble gas. Eleven electron barriers with those metals, seven of them Cr's, were then 0.77 eV off, or 0.43 without Cr on BN, which was 2.2 eV too low. Three more were stopped unfinished.", "properties": {"electron barrier": {"bar": "missed, with an error in a change of substrate of 0.63 eV, against a bar of 0.40 and 1.31 for predicting no change", "least_change_taken_as_resolved": "0.65 eV"}, "hole barrier": {"bar": "missed, with an error in a change of substrate of 0.80 eV, against a bar of 0.40 and 1.71 for predicting no change", "least_change_taken_as_resolved": "0.8 eV"}}, "failed": {"a barrier's change between two metals on one substrate": "an error of 0.44 eV, against a bar of 0.40 and 0.38 for predicting no change", "work of separation": "an error in a change of 1.04 J/m², against a bar of 0.45 and 0.54 for predicting no change"}}, "known_limit": "Against measurements of liquid metals on crystals with a gap, this method's works of separation did worse than predicting no change. They are those of ideal, clean faces, and can be many times the measured ones, above all on diamond, SiC and nitrides.", "warnings": ["Cr₂AlC is taken to have no magnetic order, and so has no spin here, whether or not r²SCAN would give it a moment.", "Nothing tests how far the two crystals would react in time, or whether this interface could be grown. Other faces, endings or oxygen contents can give very different values."], "caution": "Some of these results are doubtful; see the notes after them.", "substrate": {"formula": "CsAu", "space_group": "Pm-3m", "lattice_lengths_A": [4.21, 4.21, 4.21], "face": "(110)", "cells_in_the_ending": 1, "outer_planes_before_relaxing": "CsAu, CsAu at 3.0 Å", "on_the_relaxed_bare_face": "each element's outermost atom lies at a depth of 0.0 Å for Cs and 0.2 Å for Au", "hse06_gap_eV": 1.07, "r2scan_rvv10_gap_without_spin_orbit_coupling_eV": 1.21, "spin_orbit_coupling_included": true, "bare_ionisation_energy_eV": 3.42, "bare_electron_affinity_eV": 2.35}, "film": {"formula": "Cr2AlC", "space_group": "P6_3/mmc", "lattice_lengths_A": [2.824, 2.824, 12.603], "face": "(0001)", "cells_in_the_ending": 1, "outer_planes_before_relaxing": "Cr, C at 1.1 Å, Cr at 2.1 Å", "on_the_relaxed_bare_face": "each element's outermost atom lies at a depth of 0.0 Å for Cr, 1.0 Å for C and 4.2 Å for Al", "note": "The lattice lengths are the unstrained crystal's, and the bare levels the strained film's.", "bare_work_function_eV": 4.78}, "fit": "15 cells of Cr₂AlC(0001) on 4 of CsAu(110), with [11-20] along [001], in 100.3 Å² and 184 atoms; the film is strained by −0.6% and −2.6% in the plane and +0.8% along its normal", "values": {"electron_barrier_eV": -0.08, "hole_barrier_eV": 1.15, "work_of_separation_J_per_m2": 1.42, "shortest_distance_across_A": 2.66, "interface_dipole_eV": 2.5}, "standard_errors": {"electron_barrier_eV": 0.2, "hole_barrier_eV": 0.2, "interface_dipole_eV": 0.2}, "definitions": {"electron_barrier_eV": "The substrate's conduction edge less the Fermi level.", "hole_barrier_eV": "The Fermi level less the substrate's valence edge.", "work_of_separation_J_per_m2": "The energy to part the interface into two relaxed slabs, with the film still strained.", "shortest_distance_across_A": "The shortest distance between an atom of the substrate and one of the film.", "interface_dipole_eV": "How far joining raises the film's levels against the substrate's, from where a common vacuum level puts them.", "standard_errors": "Rough allowances for tied endings, a field in a slab, charge in r²SCAN's bands or a semimetal's gap on the k-mesh. They aren't statistical, and leave out the method's own error."}, "search": ["the learned potential PET-MAD, with D3's dispersion, relaxed 32 placings of 2 pairs of endings, and has a work of separation of 1.20 J/m² for this one", "CsAu ends, before relaxing and in one cell of its face, in CsAu, CsAu at 3.0 Å", "Cr₂AlC ends, before relaxing and in one cell of its face, in Cr, C at 1.1 Å, Cr at 2.1 Å"], "other_endings": ["in the same DFT with Cr₂AlC ending in Al, Cr at 2.1 Å, which ranks 0.21 J/m² behind: electron barrier −0.12 eV, hole barrier 1.19 eV, dipole +2.24 eV and work of separation 1.16 J/m², with a bare work function of 4.47 eV for Cr₂AlC and Al–Au nearest across (its joined cell's furthest atom, of Au, moved 1.35 Å; less sure, for charge in r²SCAN's own bands, a negative barrier and a rearranged joined cell)"], "bonding": "shortest distance across 2.66 Å (Cr–Au, the film's atom first); contacts within 1.17 times their covalent radii and 0.7 Å of both atoms' shortest: Cr–Au 12.0 per nm² at 2.66–2.74 Å, Cr–Cs 5.0 per nm² at 3.14–3.61 Å", "structure": {"cell_A": [[-8.42, 0.0, 0.0], [-4.21, -11.907, 0.0], [0.0, 0.0, 48.0]], "symbols": "Cs Au Cs Au Cs Au Cs Au Cs Au Cs Au Cs Au Cs Au Cs Au Cs Au Cs Au Cs Au Cs Au Cs Au Cs Au Cs Au Cs Au Cs Au Cs Au Cs Au Cs Au Cs Au Cs Au Cs Au Cs Au Cs Au Cs Au Cs Au Cs Au Cs Au Cs Au Cs Au Al Cr C Cr Al Cr C Cr Al Cr C Cr Al Cr C Cr Al Cr C Cr Al Cr C Cr Al Cr C Cr Al Cr C Cr Al Cr C Cr Al Cr C Cr Al Cr C Cr Al Cr C Cr Al Cr C Cr Al Cr C Cr Al Cr C Cr Al Cr C Cr Al Cr C Cr Al Cr C Cr Al Cr C Cr Al Cr C Cr Al Cr C Cr Al Cr C Cr Al Cr C Cr Al Cr C Cr Al Cr C Cr Al Cr C Cr Al Cr C Cr Al Cr C Cr Al Cr C Cr Al Cr C Cr", "substrate_atoms": 64, "positions_from_the_learned_potential_A": [[-8.42, -2.98, 6.72], [-6.32, -5.95, 6.9], [-8.42, -5.95, 9.77], [-6.32, -2.97, 9.68], [-8.42, -2.98, 12.69], [-6.31, -5.95, 12.69], [-8.42, -5.95, 15.67], [-6.31, -2.98, 15.67], [-8.42, -2.98, 18.65], [-6.31, -5.95, 18.65], [-8.42, -5.95, 21.62], [-6.31, -2.98, 21.62], [-8.42, -3.02, 24.7], [-6.31, -5.94, 24.55], [-8.41, -6.35, 27.32], [-6.9, -3.1, 28.36], [-4.21, -2.98, 6.72], [-2.11, -5.95, 6.9], [-4.21, -5.95, 9.77], [-2.11, -2.97, 9.68], [-4.21, -2.98, 12.69], [-2.1, -5.95, 12.69], [-4.21, -5.95, 15.67], [-2.1, -2.98, 15.67], [-4.21, -2.98, 18.65], [-2.1, -5.95, 18.65], [-4.21, -5.95, 21.62], [-2.1, -2.98, 21.62], [-4.2, -2.93, 24.53], [-2.11, -5.96, 24.55], [-4.2, -5.52, 27.33], [-1.49, -3.1, 28.36], [-8.42, -8.93, 6.72], [-6.32, -11.91, 6.9], [-8.42, -11.91, 9.77], [-6.32, -8.93, 9.68], [-8.42, -8.93, 12.69], [-2.1, 0.0, 12.69], [-4.21, 0.0, 15.67], [-6.31, -8.93, 15.67], [-8.42, -8.93, 18.65], [-2.1, 0.0, 18.65], [-4.21, 0.0, 21.62], [-6.31, -8.93, 21.62], [-8.42, -8.96, 24.54], [-6.35, -11.89, 24.54], [-8.39, -11.89, 27.45], [-5.72, -8.83, 28.37], [-4.21, -8.93, 6.72], [-10.53, -11.91, 6.9], [-4.21, -11.91, 9.77], [-10.53, -8.93, 9.68], [-4.21, -8.93, 12.69], [-6.31, 0.0, 12.69], [0.0, 0.0, 15.67], [-10.52, -8.93, 15.67], [-4.21, -8.93, 18.65], [-6.31, 0.0, 18.65], [0.0, 0.0, 21.62], [-10.52, -8.93, 21.62], [-4.21, -8.86, 24.72], [-10.48, -11.9, 24.55], [-8.42, -0.01, 27.23], [-11.1, -8.83, 28.37], [-5.6, -10.34, 41.28], [-4.2, -9.56, 39.1], [-5.6, -8.77, 38.03], [-5.6, -10.36, 36.93], [-4.2, -9.57, 34.82], [-5.59, -10.35, 32.72], [-5.6, -8.77, 31.61], [-4.2, -9.55, 30.51], [-2.79, -0.82, 41.28], [-1.39, -0.03, 39.1], [-7.0, -11.15, 38.03], [-2.79, -0.84, 36.93], [-1.39, -0.04, 34.82], [-2.78, -0.84, 32.73], [-7.0, -11.14, 31.64], [-1.42, -0.02, 30.56], [-4.2, -3.2, 41.28], [-2.79, -2.41, 39.1], [-4.2, -1.62, 38.03], [-4.2, -3.22, 36.93], [-2.79, -2.43, 34.82], [-4.2, -3.21, 32.73], [-4.2, -1.61, 31.64], [-2.83, -2.41, 30.54], [-5.6, -5.58, 41.28], [-4.2, -4.79, 39.1], [-5.6, -4.0, 38.03], [-5.6, -5.6, 36.93], [-4.2, -4.81, 34.83], [-5.59, -5.59, 32.74], [-5.6, -3.99, 31.63], [-4.2, -4.79, 30.59], [-7.0, -7.96, 41.28], [-5.6, -7.18, 39.1], [-7.0, -6.39, 38.03], [-7.0, -7.98, 36.93], [-5.6, -7.19, 34.82], [-7.0, -7.98, 32.73], [-7.0, -6.39, 31.65], [-5.62, -7.15, 30.55], [-11.21, -10.34, 41.28], [-9.81, -9.56, 39.1], [-11.21, -8.77, 38.03], [-11.21, -10.36, 36.93], [-9.82, -9.57, 34.83], [-11.22, -10.35, 32.71], [-11.21, -8.77, 31.61], [-9.78, -9.55, 30.55], [-8.41, -0.82, 41.28], [-7.0, -0.03, 39.1], [-4.2, -11.15, 38.03], [-8.4, -0.84, 36.93], [-7.01, -0.04, 34.82], [-8.4, -0.84, 32.7], [-4.2, -11.14, 31.59], [-6.98, -0.02, 30.56], [-1.39, -3.2, 41.28], [-8.4, -2.41, 39.1], [-1.39, -1.62, 38.03], [-1.39, -3.22, 36.93], [-8.41, -2.43, 34.81], [-1.38, -3.21, 32.7], [-1.4, -1.62, 31.6], [-8.41, -2.39, 30.51], [-2.79, -5.58, 41.28], [-9.81, -4.79, 39.1], [-2.79, -4.0, 38.03], [-2.79, -5.6, 36.93], [-9.81, -4.8, 34.82], [-2.8, -5.59, 32.74], [-2.79, -4.0, 31.63], [-9.84, -4.82, 30.55], [-4.2, -7.96, 41.28], [-2.79, -7.18, 39.1], [-4.2, -6.39, 38.03], [-4.2, -7.98, 36.93], [-2.8, -7.19, 34.82], [-4.19, -7.98, 32.71], [-4.2, -6.39, 31.62], [-2.77, -7.15, 30.55], [-8.41, -10.34, 41.28], [-7.0, -9.56, 39.1], [-8.41, -8.77, 38.03], [-8.4, -10.36, 36.93], [-7.0, -9.57, 34.83], [-8.4, -10.35, 32.74], [-8.41, -8.76, 31.63], [-7.03, -9.56, 30.55], [-5.6, -0.82, 41.28], [-4.2, -0.03, 39.1], [-9.81, -11.15, 38.03], [-5.6, -0.84, 36.93], [-4.2, -0.05, 34.83], [-5.61, -0.84, 32.73], [-9.81, -11.14, 31.63], [-4.19, -0.01, 30.58], [-7.0, -3.2, 41.28], [-5.6, -2.41, 39.1], [-7.0, -1.62, 38.03], [-7.0, -3.22, 36.93], [-5.61, -2.43, 34.82], [-7.01, -3.2, 32.7], [-7.0, -1.62, 31.59], [-5.56, -2.41, 30.54], [-8.41, -5.58, 41.28], [-7.0, -4.79, 39.1], [-8.41, -4.0, 38.03], [-8.4, -5.6, 36.93], [-7.01, -4.8, 34.82], [-8.4, -5.58, 32.73], [-8.41, -4.0, 31.58], [-6.97, -4.82, 30.55], [-9.81, -7.96, 41.28], [-8.4, -7.18, 39.1], [-9.81, -6.39, 38.03], [-9.81, -7.98, 36.93], [-8.41, -7.19, 34.82], [-9.81, -7.98, 32.73], [-9.81, -6.39, 31.65], [-8.41, -7.16, 30.58]], "relaxed_positions_A": [[-8.42, -2.98, 6.72], [-6.32, -5.95, 6.9], [-8.42, -5.95, 9.77], [-6.32, -2.97, 9.68], [-8.42, -2.98, 12.69], [-6.31, -5.95, 12.69], [-8.42, -5.95, 15.67], [-6.31, -2.98, 15.67], [-8.42, -2.98, 18.65], [-6.31, -5.95, 18.65], [-8.42, -5.95, 21.62], [-6.31, -2.98, 21.62], [-8.42, -3.03, 24.69], [-6.31, -5.95, 24.5], [-8.41, -6.41, 27.38], [-6.96, -3.12, 28.39], [-4.21, -2.98, 6.72], [-2.11, -5.95, 6.9], [-4.21, -5.95, 9.77], [-2.11, -2.97, 9.68], [-4.21, -2.98, 12.69], [-2.1, -5.95, 12.69], [-4.21, -5.95, 15.67], [-2.1, -2.98, 15.67], [-4.21, -2.98, 18.65], [-2.1, -5.95, 18.65], [-4.21, -5.95, 21.62], [-2.1, -2.98, 21.62], [-4.21, -2.94, 24.54], [-2.1, -5.96, 24.5], [-4.2, -5.51, 27.38], [-1.44, -3.13, 28.39], [-8.42, -8.93, 6.72], [-6.32, -11.91, 6.9], [-8.42, -11.91, 9.77], [-6.32, -8.93, 9.68], [-8.42, -8.93, 12.69], [-2.1, 0.0, 12.69], [-4.21, 0.0, 15.67], [-6.31, -8.93, 15.67], [-8.42, -8.93, 18.65], [-2.1, 0.0, 18.65], [-4.21, 0.0, 21.62], [-6.31, -8.93, 21.62], [-8.42, -8.97, 24.53], [-6.34, -11.91, 24.49], [-8.41, -11.91, 27.46], [-5.64, -8.81, 28.41], [-4.21, -8.93, 6.72], [-10.53, -11.91, 6.9], [-4.21, -11.91, 9.77], [-10.53, -8.93, 9.68], [-4.21, -8.93, 12.69], [-6.31, 0.0, 12.69], [0.0, 0.0, 15.67], [-10.52, -8.93, 15.67], [-4.21, -8.93, 18.65], [-6.31, 0.0, 18.65], [0.0, 0.0, 21.62], [-10.52, -8.93, 21.62], [-4.21, -8.88, 24.69], [-10.49, -11.91, 24.49], [-8.42, -0.02, 27.28], [-11.17, -8.82, 28.41], [-5.6, -10.33, 41.27], [-4.2, -9.54, 39.08], [-5.6, -8.75, 38.01], [-5.6, -10.35, 36.91], [-4.19, -9.57, 34.83], [-5.6, -10.35, 32.73], [-5.6, -8.76, 31.66], [-4.2, -9.54, 30.6], [-2.79, -0.81, 41.27], [-1.39, -0.02, 39.08], [-7.0, -11.14, 38.01], [-2.79, -0.82, 36.91], [-1.39, -0.05, 34.82], [-2.8, -0.82, 32.73], [-7.0, -11.13, 31.63], [-1.4, -0.02, 30.6], [-4.2, -3.19, 41.27], [-2.79, -2.4, 39.08], [-4.2, -1.61, 38.01], [-4.2, -3.2, 36.91], [-2.79, -2.43, 34.82], [-4.2, -3.2, 32.73], [-4.2, -1.62, 31.62], [-2.79, -2.41, 30.58], [-5.6, -5.57, 41.27], [-4.2, -4.78, 39.08], [-5.6, -3.99, 38.01], [-5.6, -5.58, 36.91], [-4.19, -4.81, 34.82], [-5.6, -5.59, 32.72], [-5.6, -3.99, 31.64], [-4.2, -4.77, 30.6], [-7.0, -7.95, 41.27], [-5.6, -7.16, 39.08], [-7.0, -6.37, 38.01], [-7.0, -7.97, 36.91], [-5.6, -7.19, 34.82], [-7.01, -7.96, 32.73], [-7.0, -6.37, 31.61], [-5.61, -7.19, 30.58], [-11.21, -10.33, 41.27], [-9.81, -9.54, 39.08], [-11.21, -8.75, 38.01], [-11.21, -10.35, 36.91], [-9.81, -9.57, 34.82], [-11.21, -10.35, 32.74], [-11.21, -8.76, 31.66], [-9.82, -9.54, 30.58], [-8.41, -0.81, 41.27], [-7.0, -0.02, 39.08], [-4.2, -11.14, 38.01], [-8.41, -0.82, 36.91], [-7.0, -0.05, 34.82], [-8.41, -0.82, 32.73], [-4.2, -11.14, 31.63], [-6.99, -0.02, 30.6], [-1.39, -3.19, 41.27], [-8.41, -2.4, 39.08], [-1.39, -1.61, 38.01], [-1.39, -3.2, 36.91], [-8.4, -2.43, 34.82], [-1.39, -3.2, 32.73], [-1.4, -1.61, 31.63], [-8.41, -2.4, 30.6], [-2.79, -5.57, 41.27], [-9.81, -4.78, 39.08], [-2.79, -3.99, 38.01], [-2.79, -5.58, 36.91], [-9.81, -4.81, 34.82], [-2.8, -5.59, 32.72], [-2.8, -3.99, 31.64], [-9.83, -4.77, 30.58], [-4.2, -7.95, 41.27], [-2.79, -7.16, 39.08], [-4.2, -6.37, 38.01], [-4.2, -7.97, 36.91], [-2.79, -7.19, 34.82], [-4.2, -7.96, 32.74], [-4.2, -6.39, 31.6], [-2.78, -7.19, 30.59], [-8.41, -10.33, 41.27], [-7.0, -9.54, 39.08], [-8.41, -8.75, 38.01], [-8.41, -10.35, 36.91], [-7.0, -9.57, 34.82], [-8.41, -10.34, 32.73], [-8.41, -8.76, 31.62], [-7.0, -9.54, 30.58], [-5.6, -0.81, 41.27], [-4.2, -0.02, 39.08], [-9.81, -11.14, 38.01], [-5.6, -0.82, 36.91], [-4.19, -0.04, 34.82], [-5.6, -0.82, 32.73], [-9.81, -11.13, 31.63], [-4.2, -0.02, 30.6], [-7.0, -3.19, 41.27], [-5.6, -2.4, 39.08], [-7.0, -1.61, 38.01], [-7.0, -3.2, 36.91], [-5.6, -2.43, 34.82], [-7.01, -3.2, 32.73], [-7.0, -1.61, 31.63], [-5.6, -2.41, 30.58], [-8.41, -5.57, 41.27], [-7.0, -4.78, 39.08], [-8.41, -3.99, 38.01], [-8.41, -5.58, 36.91], [-7.0, -4.81, 34.82], [-8.41, -5.58, 32.71], [-8.41, -4.0, 31.62], [-6.99, -4.77, 30.59], [-9.81, -7.95, 41.27], [-8.41, -7.16, 39.08], [-9.81, -6.37, 38.01], [-9.81, -7.97, 36.91], [-8.4, -7.18, 34.82], [-9.8, -7.96, 32.73], [-9.81, -6.37, 31.61], [-8.41, -7.18, 30.59]], "largest_force_eV_per_A": 0.036}, "notes_on_the_results": {"warnings": ["The Fermi level has reached r²SCAN's own conduction band, whose carriers hold it back, so the barriers are less sure. The edges are read just behind the relaxed atoms.", "A negative barrier's size isn't reliable, since the edges were corrected after the charge had settled, and the k-mesh misses the band's extremum. It means that there is little or no barrier, and that the other is about the gap."]}, "run_times": ["structure search with the learned potential PET-MAD and D3 (184 atoms): 242 s on 16 vCPUs (AMD EPYC).", "r²SCAN+rVV10 potentials and edges of a bulk crystal in our DFT code (2 atoms): 4 s on 16 vCPUs (AMD EPYC).", "HSE06 band edges of a bulk crystal in our DFT code (2 atoms): 5 s on 16 vCPUs (AMD EPYC).", "r²SCAN+rVV10 relaxation of a slab in our DFT code, 5 runs (64 to 184 atoms): 28 to 515 s each on 16 vCPUs (AMD EPYC).", "r²SCAN+rVV10 single point of a slab in our DFT code, 2 runs (184 atoms): 305 to 586 s each on 60 vCPUs (AMD EPYC, Intel Xeon).", "r²SCAN+rVV10 single point of a slab in our DFT code, 3 runs (64 to 120 atoms): 45 to 113 s each on 16 vCPUs (AMD EPYC)."]}